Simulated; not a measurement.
{"formula": "Na2SnSi2O7", "space_group": "P-1", "property": "band gap", "method": {"name": "HSE06, without phonons or spin–orbit coupling, but for the values that name the coupling", "program": "dft", "known_error": "In our tests on crystals other than halides to which it gave 4 to 6 eV, HSE06 missed 14 measured band gaps by 0.4 eV on average, nearly always too narrow, and 28 edges of absorption by as much, either way."}, "notes": ["The change that spin–orbit coupling makes to the gap is from HSE06 made self-consistent with it."], "structure": {"cell": {"a": 5.313, "b": 6.561, "c": 8.656, "alpha": 71.74, "beta": 86.82, "gamma": 85.62}, "sites": [["Na", "2i", 0.2311, 0.3471, 0.5024], ["Na", "2i", 0.2538, 0.1327, 0.9092], ["Sn", "2i", 0.2151, 0.7132, 0.7285], ["Si", "2i", 0.2244, 0.6393, 0.1438], ["Si", "2i", 0.3207, 0.939, 0.3362], ["O", "2i", 0.023, 0.4437, 0.739], ["O", "2i", 0.1234, 0.1306, 0.3451], ["O", "2i", 0.1339, 0.7182, 0.9584], ["O", "2i", 0.2775, 0.8749, 0.1687], ["O", "2i", 0.3019, 0.7199, 0.4905], ["O", "2i", 0.3866, 0.9961, 0.6855], ["O", "2i", 0.4776, 0.4911, 0.1922]], "relaxed_in": "r²SCAN", "starting_structure": "a guess, made by putting other elements into another crystal's structure, and relaxing or resizing it with learned potentials"}, "values": {"band_gap_eV": 5.63, "gap_type": "direct", "valence_top_at": "Γ", "conduction_bottom_at": "Γ", "least_direct_gap_eV": 5.63, "band_gap_with_spin_orbit_eV": 5.63, "least_direct_gap_with_spin_orbit_eV": 5.63}, "ground_state": {"method": "r²SCAN", "program": "dft", "energy_above_hull_meV_per_atom": 0, "band_gap_eV": 4.51, "band_gap_with_spin_orbit_eV": 4.51, "magnetic_order": "none"}, "run_times": {"this_property": ["HSE06 single point with band energies (24 atoms, 18 k-points, bands at 6 k-points): 14 s on 16 vCPUs (AMD EPYC).", "HSE06 single point (24 atoms, 18 k-points): 9 s on 16 vCPUs (AMD EPYC).", "HSE06+SOC single point (24 atoms, 18 k-points): 3.4 min on 16 vCPUs (Intel Xeon).", "Together these used 61 vCPU-minutes."]}}